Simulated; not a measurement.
{"formula": "BaAu2SnBi", "space_group": "P2_1/m", "property": "orbital make-up of the electronic states", "method": {"name": "r²SCAN+rVV10, with Löwdin's projections of the states", "program": "our DFT code", "known_error": "In our tests on 61 crystals, our DFT code and VASP agreed within 0.05 eV on a centre and 1 point on a share nine times in ten, but another choice of orbitals often changes a share by 10 to 60% of itself, and typically moves a centre by 0.1 eV, or by 0.3 for an early metal's d and 0.7 for a metal's p."}, "notes": ["Our DFT code projects the states on free atoms' orbitals, made orthogonal by Löwdin's method, and our own script averages over energy, so counts and shares are approximate.", "A shell's centre is the mean energy of the middle 80% of its filled states, over all its element's atoms, and its marks are the means around their 10% and 90% points. Its count includes its share of the bonds, so a formally empty shell has one too.", "Energies are from the Fermi level, and states are counted down to −12 eV, or −17 for Ba 5p, Sn 5s, Sn 5p, Bi 6s and Bi 6p. A shell may have gaps between its marks, so its centre is a mean and needn't be a level. Weight in a distant band can pull a mark far out, and the centre too.", "Densities of states are of both spins, and are converged to about 5%, except beside narrow peaks and in dips. Those at the Fermi level are averaged over about 0.1 eV, so beside a steep edge they take in its tail.", "The rest of the states lies in shells that aren't named, such as most elements' outer s, or in no orbital, as between the atoms. Most metals' empty p shells aren't projected on, so their neighbours' counts and shares take in part of that weight.", "The empty d shell of Ba is projected on for the shares, and not for the counts.", "The d shell of Ba is wide enough to take in part of the neighbours' states, so its weight at the Fermi level can be too high.", "These states are calculated without spin–orbit coupling, which would split Au 5d, Ba 5p, Bi 6p and Sn 5p."], "values": {"filled_shells": {"Ba 5p": {"electrons_per_atom": 6.0, "centre_eV": -13.77, "lower_mark_eV": -13.9, "upper_mark_eV": -13.4}, "Au 5d": {"electrons_per_atom": 9.7, "centre_eV": -4.72, "lower_mark_eV": -5.6, "upper_mark_eV": -3.5}, "Sn 5s": {"electrons_per_atom": 1.6, "centre_eV": -7.47, "lower_mark_eV": -9.2, "upper_mark_eV": -2.1}, "Sn 5p": {"electrons_per_atom": 3.3, "centre_eV": -2.84, "lower_mark_eV": -6.0, "upper_mark_eV": -0.4}, "Bi 6s": {"electrons_per_atom": 1.9, "centre_eV": -10.97, "lower_mark_eV": -12.6, "upper_mark_eV": -5.0}, "Bi 6p": {"electrons_per_atom": 3.6, "centre_eV": -2.99, "lower_mark_eV": -6.5, "upper_mark_eV": -0.6}}, "states_at_the_fermi_level_per_eV_per_atom": 0.34, "mean_states_per_eV_per_atom_in_ranges_from_the_fermi_level": {"−1.5 to 0 eV": 0.47, "−0.3 to 0 eV": 0.43, "0 to 0.3 eV": 0.32, "0 to 1.5 eV": 0.3}, "shares_at_the_fermi_level_percent": {"Sn 5p": 28, "Bi 6p": 24, "Ba 5d": 21, "Au 5d": 11, "Sn 5s": 3, "Bi 6s": 1, "the rest": 13}, "states_at_the_fermi_level_per_eV_per_atom_of_its_element": {"Ba 5d": 0.35, "Au 5d": 0.09, "Sn 5s": 0.05, "Sn 5p": 0.47, "Bi 6s": 0.019, "Bi 6p": 0.41}}, "structure": {"cell": {"a": 4.887, "b": 4.854, "c": 11.44, "beta": 90.83}, "sites": [["Ba", "2e", 0.2439, 0.25, 0.2371], ["Au", "2e", 0.2507, 0.25, 0.6504], ["Au", "2e", 0.7848, 0.25, 1.0004], ["Sn", "2e", 0.2791, 0.25, 0.884], ["Bi", "2e", 0.7486, 0.25, 0.5002]], "relaxed_in": "r²SCAN+rVV10", "starting_structure": "a guess, made by putting other elements into another crystal's structure, and relaxing or resizing it with learned potentials"}, "ground_state": {"method": "r²SCAN+rVV10", "program": "our DFT code", "energy_above_hull_meV_per_atom": 0, "magnetic_order": "none"}, "notes_on_the_results": {"notes": ["Within 1.5 eV of the Fermi level the density of states, per eV and atom and averaged over about 0.1 eV, is highest (0.59) at −0.80 eV. Within 1.5 eV of the Fermi level it is lowest (0.20) at +1.15 eV."]}, "run_times": {"this_property": ["Our DFT code, r²SCAN+rVV10 single point with density of states, 2 runs (10 atoms, 168 k-points, 1,176-point k-mesh for the density of states): 52 to 54 s each on 16 vCPUs (AMD EPYC).", "Of these, the runs added for the analysis of the shells (methods run: r²SCAN+rVV10) used 14 vCPU-minutes.", "Of these, the runs added for the analysis of the Fermi level (methods run: r²SCAN+rVV10) used 14 vCPU-minutes.", "A calculation may also rest on runs that weren't added for it."]}}